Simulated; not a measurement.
{"formula": "BeSb2", "space_group": "C2/c", "property": "Bader charges", "method": {"name": "r²SCAN+rVV10, with Bader's analysis of the density", "program": "our DFT code", "known_error": "In our tests on over 100 crystals, our DFT code's and VASP's mean charges of an element differed by 0.01 e in the median, and by about 0.3 e at most, in perchlorates, where our DFT code's match a calculation with all the electrons."}, "notes": ["Sites are numbered by element in the order of the structure's list, and are given only where an element's atoms differ by 0.05 e or more.", "A Bader charge is not an oxidation state: in a salt it's usually smaller, and in an alloy it also counts how the atoms share the space.", "Our own script averages the atoms' charges, and gives any maximum of the density on a bond between two like atoms of a non-metal or metalloid to those atoms.", "The values leave out spin–orbit coupling.", "The remaining notes are on the crystal's structure and ground state.", "The ground state's two gaps alone don't show whether spin–orbit coupling has inverted the bands.", "With spin–orbit coupling a gap in r²SCAN+rVV10 is usually too narrow, unless the bands are inverted, so it needn't be nearer the real one than the gap without."], "caution": "The crystal's structure or ground state is in some doubt; see the notes after the results.", "structure": {"cell": {"a": 11.875, "b": 11.871, "c": 9.287, "beta": 108.6}, "sites": [["Be", "8f", 0.082, 0.1866, 0.0787], ["Be", "8f", 0.1683, 0.4377, 0.4183], ["Sb", "4e", 0, 0.0816, 0.25], ["Sb", "4e", 0, 0.5428, 0.25], ["Sb", "8f", 0.0786, 0.3123, 0.5604], ["Sb", "8f", 0.1726, 0.0617, 0.9423], ["Sb", "8f", 0.2299, 0.3127, 0.2469]], "relaxed_in": "r²SCAN+rVV10", "starting_structure": "a guess, made by putting other elements into another crystal's structure, and relaxing or resizing it with learned potentials"}, "values": {"mean_charges_e": {"Be": 1.46, "Sb": -0.73}, "charges_of_unlike_sites_e": {"Sb1": -0.71, "Sb2": -0.71, "Sb3": -0.74, "Sb4": -0.77, "Sb5": -0.71}, "mean_basin_volumes_Å3": {"Be": 3.5, "Sb": 37.0}}, "ground_state": {"method": "r²SCAN+rVV10", "program": "our DFT code", "energy_above_hull_meV_per_atom": 7, "magnetic_order": "none"}, "notes_on_the_results": {"notes": ["The remaining notes are on the crystal's structure and ground state.", "In r²SCAN+rVV10, a gap as narrow as this crystal's is often half the real one, or less."]}, "run_times": {"this_property": ["Our DFT code, r²SCAN+rVV10 single point with Bader charges (24 atoms, 75 k-points): 25 s on 16 vCPUs (AMD EPYC)."]}}